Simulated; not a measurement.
{"formula": "K2Ge4O7", "space_group": "P-3m1", "property": "elastic stiffness", "method": {"name": "r²SCAN, from the stresses under strains of about 1% with the atoms relaxed, at 0 K", "program": "dft", "known_error": "In our tests of r²SCAN on semiconductors and insulators without moments, the bulk modulus was typically 6% from the measured one (167 crystals), and the shear modulus 4%, mostly too high (57)."}, "notes": ["The constants are the independent ones, in Voigt's notation, with x along a and y in the plane of a and b.", "The first three moduli are a polycrystal's, as Hill's means of Reuss's and Voigt's bounds, and they give the sound speeds and the Debye temperature. The hydrostatic bulk modulus is a single crystal's, in the limit of zero pressure. The minimum conductivity is Cahill's estimate of what vibrations alone would carry in the same solid fully disordered, at high temperature, and isn't the crystal's.", "An elastically stable crystal can still have unstable vibrations.", "The remaining notes are on the crystal's structure and ground state.", "The gap in r²SCAN is typically 20 to 30% too narrow, by our tests."], "values": {"bulk_modulus_GPa": 57.4, "shear_modulus_GPa": 32.0, "young_modulus_GPa": 80.9, "poisson_ratio": 0.27, "elastically_stable": true, "elastic_constants_GPa": {"C11": 163, "C12": 60.3, "C13": 20.1, "C33": 63.0, "C44": 17.6, "C14": -0.8}, "density_g_per_cm3": 3.79, "hydrostatic_bulk_modulus_GPa": 49.3, "bulk_modulus_bounds_GPa": [49.3, 65.5], "shear_modulus_bounds_GPa": [27.4, 36.5], "universal_anisotropy_index": 2.0, "bulk_over_shear_modulus": 1.8, "young_moduli_along_x_y_z_GPa": [138, 138, 59.4], "linear_compressibilities_along_x_y_z_per_TPa": [3.24, 3.24, 13.8], "longitudinal_sound_speed_km_per_s": 5.14, "transverse_sound_speed_km_per_s": 2.9, "mean_sound_speed_km_per_s": 3.23, "debye_temperature_K": 380, "minimum_lattice_thermal_conductivity_W_per_m_K": 0.95}, "structure": {"cell": {"a": 5.541, "c": 7.918}, "sites": [["K", "2d", "1/3", "2/3", 0.4045], ["Ge", "2c", 0, 0, 0.2188], ["Ge", "2d", "1/3", "2/3", 0.8473], ["O", "1a", 0, 0, 0], ["O", "6i", 0.1717, 0.8283, 0.7068]], "relaxed_in": "r²SCAN", "starting_structure": "a guess, made by putting other elements into another crystal's structure, and relaxing or resizing it with learned potentials"}, "ground_state": {"method": "r²SCAN", "program": "dft", "energy_above_hull_meV_per_atom": 0, "magnetic_order": "none"}, "run_times": {"this_property": ["r²SCAN relaxation in a fixed cell for the elastic constants, 4 runs (13 atoms, 108 k-points): from 10 s (5 steps) to 30 s (6 steps) on 16 vCPUs (Intel Xeon), summing to 83 s.", "r²SCAN relaxation in a fixed cell for the elastic constants (13 atoms, 108 k-points, 1 step): 13 s on 4 vCPUs (Intel Xeon).", "Together these used 23 vCPU-minutes."]}}